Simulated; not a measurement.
{"subject": "Segregation of C to the Σ11 (113)[1-10] symmetric tilt boundary of Au (fcc)", "series": ["Guests at the Σ11 (113)[1-10] symmetric tilt boundary of Au (fcc), in which the guest changes", "C at the grain boundaries of Au (fcc), in which the boundary changes", "C at the Σ11 (113)[1-10] symmetric tilt boundary of fcc metals, in which the host changes"], "method": "Plane-wave PAW r²SCAN, at a cutoff of 420 eV, with no spin–orbit coupling, zero-point energy or entropy. The periodic cell has 110 sites and one guest for every 0.71 nm² of the boundary, 8.7 Å from its images. Its size is fixed, and its second boundary, whose atoms are held, is 13.8 Å away. The learned potential PET-MAD proposed forms at the boundary from 47 starts. r²SCAN relaxed 7 of those forms, mostly the likeliest to be lowest. The perfect crystal, in a cell of 108 sites, was searched likewise. The starts had the guest both on sites and in holes, and an atom that it replaces goes to the perfect crystal. A guest beside a vacancy wasn't tried, and a large one may lie lower there. Relaxations ran to 0.015 eV/Å, looser than the program's default, on 6 k-points with a Gaussian smearing of 0.25 eV. Each energy is a single point on 29 k-points, at a smearing of 0.15 eV, with a search for lower electronic states, extrapolated to no smearing. In those the program solves a few k-points and interpolates to the rest, which isn't its default, and the search's trials take a coarser mesh. The other cells' meshes are about as dense. The other methods are such single points on r²SCAN's lowest structures, scaled to their own volume of Au: PBEsol (390 eV, lengths × 0.9893) and RPBE (390 eV, lengths × 1.0183). Neighbours are an element's atoms up to 1.25 times as far as its nearest. A segregation energy is a form's energy less that of the guest's lowest form in the perfect crystal, so a negative one means that the boundary binds it. Whether the guest would dissolve or precipitate isn't tested.", "known_errors": "In our tests on 14 cases in metals, twice the area moved the lowest segregation energy by 0.04 eV on average (6% of the mean size, and at most 0.20 eV), and the change in the work of separation by 0.05 eV on average (5% of the mean size, and at most 0.39 eV). Harder searches on other potentials found a form over 0.05 eV lower, in the bulk or at the boundary, in none of 40 random cases, and on the faces in 1 of 40.", "lab_check": "This sort missed its lab check, of segregation energies in metals. Differences between guests' enthalpies in one metal were off by 0.43 eV, or 139% of their measured size. The median of three of our higher-energy boundaries stood for a polycrystal. Ours is the lowest site's energy at 0 K, while a measurement is made hot, and averages over many sites.", "clean_boundary": {"method": "r²SCAN", "crystal": "fcc", "sigma": 11, "disorientation_deg": 50.48, "energy_J_m2": 0.129, "excess_volume_A": 0.14, "work_of_separation_J_m2": 2.0, "roomiest_hole_radius_A": 2.22, "roomiest_hole_radius_in_the_bulk_A": 2.06, "repeat_in_coincidence_cells": 1, "found_by": "A search of 3,383 trials on interatomic potentials, ranked by the learned PET-MAD, varied the grains' slide, the boundary's number of atoms and its repeat, at the crystal's composition. r²SCAN relaxed the lowest candidates, and this is the lowest of those that ended soundly, or the simplest that ties with it."}, "in_the_perfect_crystal": [{"form": "interstitial", "r²SCAN": {"nearest_site_of_the_clean_cell_A": 1.78, "guest_to_neighbours_A": {"Au": [2.03, 2.03, 2.03, 2.03]}, "guest_Voronoi_volume_A3": 12.5, "largest_move_of_the_host_A": 0.25, "guest_Bader_charge_e": -0.35}}, {"form": "interstitial", "r²SCAN": {"nearest_site_of_the_clean_cell_A": 2.06, "guest_to_neighbours_A": {"Au": [2.18, 2.18, 2.18, 2.18, 2.18, 2.18]}, "guest_Voronoi_volume_A3": 10.3, "largest_move_of_the_host_A": 0.12, "guest_Bader_charge_e": -0.49, "above_the_lowest_eV": 0.18}}], "at_the_boundary": [{"form": "interstitial, on the plane", "such_places_per_nm2": 7.09, "r²SCAN": {"nearest_site_of_the_clean_cell_A": 1.71, "guest_to_neighbours_A": {"Au": [2.07, 2.14, 2.14, 2.15, 2.15]}, "guest_Voronoi_volume_A3": 11.9, "largest_move_of_the_host_A": 0.35, "guest_Bader_charge_e": -0.43, "segregation_energy_eV": -0.55}}, {"form": "interstitial, 0.9 Å from the plane", "such_places_per_nm2": 14.18, "r²SCAN": {"nearest_site_of_the_clean_cell_A": 1.76, "guest_to_neighbours_A": {"Au": [2.04, 2.04, 2.05, 2.05]}, "guest_Voronoi_volume_A3": 12.5, "largest_move_of_the_host_A": 0.28, "guest_Bader_charge_e": -0.36, "segregation_energy_eV": -0.28}}, {"form": "interstitial, 1.5 Å from the plane", "such_places_per_nm2": 14.18, "r²SCAN": {"nearest_site_of_the_clean_cell_A": 1.67, "guest_to_neighbours_A": {"Au": [2.02, 2.02, 2.05, 2.05]}, "guest_Voronoi_volume_A3": 12.9, "largest_move_of_the_host_A": 0.35, "guest_Bader_charge_e": -0.34, "segregation_energy_eV": -0.26}}, {"form": "interstitial, 2.0 Å from the plane", "such_places_per_nm2": 14.18, "r²SCAN": {"nearest_site_of_the_clean_cell_A": 1.67, "guest_to_neighbours_A": {"Au": [2.03, 2.03, 2.04, 2.07]}, "guest_Voronoi_volume_A3": 13.0, "largest_move_of_the_host_A": 0.36, "guest_Bader_charge_e": -0.34, "segregation_energy_eV": -0.19}}, {"form": "interstitial, on the plane", "such_places_per_nm2": 7.09, "r²SCAN": {"nearest_site_of_the_clean_cell_A": 2.18, "guest_to_neighbours_A": {"Au": [2.23, 2.23, 2.23, 2.23, 2.31, 2.31]}, "guest_Voronoi_volume_A3": 11.3, "largest_move_of_the_host_A": 0.2, "guest_Bader_charge_e": -0.49, "segregation_energy_eV": -0.07}}, {"form": "off its site, on the plane, with one Au site left empty 2.4 Å away", "such_places_per_nm2": 14.18, "r²SCAN": {"site_without_the_guest": {"neighbours": "11 Au at a mean 2.90 Å", "Voronoi_volume_A3": 18.0}, "guest_off_that_site_A": 2.39, "guest_to_neighbours_A": {"Au": [2.09, 2.15, 2.19, 2.2, 2.21]}, "guest_Voronoi_volume_A3": 12.2, "largest_move_of_the_host_A": 0.4, "guest_Bader_charge_e": -0.45, "segregation_energy_eV": 0.04}}], "lowest_form": {"segregation_energy_eV": {"r²SCAN": -0.55, "PBEsol": -0.72, "RPBE": -0.43}, "agreement": "The methods agree on the sign. In r²SCAN, PBEsol and RPBE the boundary binds the guest. They span 0.29 eV, or 40% of the largest."}, "cohesion": {"method": "The cell is parted at the weakest cut that was found for the clean boundary (others may be as weak) by 13 Å of vacuum, with a dipole correction, and relaxed. The change in the work of separation is the guest's energy on the faces less that in its lowest form at the boundary (Rice and Wang's measure), so a positive one strengthens it and a negative one embrittles it. This is ideal brittle parting, with no plasticity, and it matters only as far as the guest gathers there. r²SCAN relaxed 3 of the potential's forms on the faces.", "lab_check": "This sort passed its lab check, of the sign of a guest's effect on cohesion in metals. Most of those measurements are loose, and the size of the change is unchecked.", "with_the_guest_in_its_lowest_form_on_or_just_under_either_face": {"form": "added, 0.2 Å beneath the outermost plane of a face", "r²SCAN": {"guest_to_neighbours_A": {"Au": [2.1, 2.1, 2.11, 2.11, 2.13]}, "largest_move_of_the_host_A": 1.01, "guest_Bader_charge_e": -0.43, "change_in_work_function_eV": 0.16, "segregation_energy_eV": -1.23}, "change_in_work_of_separation_eV_per_guest": {"r²SCAN": -0.68, "PBEsol": -0.5, "RPBE": -0.64}, "at_this_coverage": {"r²SCAN": {"J_m2": -0.15, "percent_of_the_clean_work": -7.7}}, "agreement": "The methods agree on the sign. In r²SCAN, PBEsol and RPBE it lowers the work of separation of the boundary. They span 0.18 eV, or 26% of the largest."}, "with_the_guest_left_where_that_cut_finds_it": {"form": "added, 0.5 Å beyond the outermost plane of a face", "r²SCAN": {"guest_to_neighbours_A": {"Au": [1.97, 1.97, 2.0]}, "largest_move_of_the_host_A": 0.44, "guest_Bader_charge_e": -0.28, "change_in_work_function_eV": 0.13, "segregation_energy_eV": -1.13}, "change_in_work_of_separation_eV_per_guest": {"r²SCAN": -0.57, "PBEsol": -0.54, "RPBE": -0.56}, "at_this_coverage": {"r²SCAN": {"J_m2": -0.13, "percent_of_the_clean_work": -6.5}}, "agreement": "The methods agree on the sign. In r²SCAN, PBEsol and RPBE it lowers the work of this parting, which isn't the easiest. They span 0.03 eV, or 5% of the largest."}}, "structure": {"about": "The lowest form at the boundary, relaxed in r²SCAN, in Å, from the guest outwards. The boundary is normal to z.", "cell": [[7.291, 4.836, 0.0], [-7.291, 4.836, 0.0], [0.0, 0.0, 27.644]], "atoms": "C 0.00 0.00 0.00; Au 0.00 -2.07 0.00; Au -1.54 0.51 1.40; Au 1.54 0.51 1.40; Au 1.54 0.52 -1.40; Au -1.54 0.52 -1.40; Au -2.96 -1.81 0.00; Au 2.96 -1.81 0.00; Au -1.47 3.15 0.00; Au 1.47 3.15 0.00; Au 1.45 -2.17 -2.54; Au -1.45 -2.17 -2.54; Au -1.45 -2.17 2.53; Au 1.45 -2.17 2.53; Au 0.00 2.66 2.59; Au 0.00 2.66 -2.59; Au 0.00 0.03 3.83; Au 0.00 0.04 -3.83; Au -4.39 0.47 1.39; Au 4.39 0.47 1.39; Au 4.39 0.47 -1.39; Au -4.39 0.47 -1.39; Au 0.00 -4.47 -1.41; Au 0.00 -4.47 1.41; Au -2.94 2.71 2.56; Au 2.94 2.71 2.56; Au 2.94 2.71 -2.56; Au -2.94 2.71 -2.56; Au -2.91 0.06 3.85; Au 2.91 0.06 3.85; Au 2.91 0.06 -3.85; Au -2.91 0.06 -3.85; Au 0.00 -2.58 -5.05; Au 0.00 -2.58 5.04; Au -1.46 2.26 5.06; Au 1.46 2.26 5.06; Au 1.46 2.26 -5.06; Au -1.47 2.26 -5.06; Au -2.91 -2.57 5.06; Au 2.91 -2.57 5.06; Au 2.91 -2.56 -5.06; Au -2.91 -2.56 -5.06; Au 1.45 -0.38 6.32; Au -1.45 -0.37 6.32; Au 1.45 -0.37 -6.32; Au -1.45 -0.37 -6.32; Au -5.83 0.04 3.87; Au 5.83 0.04 3.87; Au 5.83 0.04 -3.88; Au -5.83 0.04 -3.88; Au 4.37 -0.37 6.32; Au -4.37 -0.37 6.32; Au 4.37 -0.37 -6.33; Au -4.37 -0.37 -6.33; Au 0.00 4.46 6.34; Au 0.00 1.83 7.53; Au 0.00 4.46 -6.34; Au 0.00 1.83 -7.54; Au 1.46 -3.01 7.53; Au -1.46 -3.01 7.53; Au 1.46 -3.00 -7.54; Au -1.46 -3.00 -7.54; Au 2.92 1.83 7.53; Au -2.92 1.83 7.53; Au 2.92 1.84 -7.54; Au -2.92 1.84 -7.54; Au 0.00 -0.81 8.81; Au 0.00 -0.81 -8.81; Au 2.91 -0.81 8.80; Au -2.91 -0.81 8.80; Au 2.91 -0.81 -8.81; Au -2.91 -0.81 -8.81; Au -1.46 1.41 9.99; Au 1.46 1.41 9.99; Au -1.46 1.41 -10.00; Au 1.46 1.41 -10.00; Au 0.00 -3.43 9.99; Au 0.00 -3.43 -10.00; Au 5.83 -0.81 8.81; Au -5.83 -0.81 8.81; Au 5.83 -0.81 -8.81; Au -5.83 -0.81 -8.81; Au 4.38 1.41 9.99; Au -4.38 1.41 9.99; Au 4.37 1.41 -10.00; Au -4.38 1.41 -10.00; Au -1.46 -1.23 11.31; Au 1.46 -1.23 11.31; Au -1.46 -1.23 -11.32; Au 1.46 -1.23 -11.32; Au 0.00 3.60 11.31; Au 0.00 3.60 -11.32; Au 4.37 -1.24 11.31; Au -4.38 -1.23 11.31; Au 4.37 -1.23 -11.32; Au -4.38 -1.23 -11.32; Au 0.00 0.98 12.45; Au 0.00 0.98 -12.46; Au 2.92 0.98 12.45; Au -2.92 0.98 12.45; Au 2.92 0.98 -12.46; Au -2.92 0.98 -12.46; Au 1.46 -3.86 12.45; Au -1.46 -3.86 12.45; Au 1.46 -3.86 -12.46; Au -1.46 -3.86 -12.46; Au 0.00 -1.65 13.82; Au 2.92 -1.65 13.82; Au -2.92 -1.65 13.82; Au 1.46 3.19 13.82; Au -1.46 3.19 13.82"}, "run_times": ["relaxations with the learned potential PET-MAD, which propose the guest's sites, 4 runs (108 to 110 atoms): 91 to 156 s each on 16 vCPUs (AMD EPYC, Intel Xeon).", "r²SCAN relaxation, 13 runs (108 to 111 atoms): 86 to 643 s each on 8 vCPUs (AMD EPYC, Intel Xeon).", "r²SCAN single point, with a search for lower electronic states, in the DFT code (108 atoms): 35 s on one H200.", "r²SCAN single point, with a search for lower electronic states, in the DFT code, 9 runs (109 to 111 atoms): 422 to 1,114 s each on 16 vCPUs (AMD EPYC, Intel Xeon).", "PBEsol stresses of the perfect crystal, for its lattice, in the DFT code (1 atoms): 5 s on 16 vCPUs (AMD EPYC).", "PBEsol single point, with a search for lower electronic states, in the DFT code, 2 runs (108 to 109 atoms): 143 to 198 s each on 16 vCPUs (Intel Xeon).", "RPBE stresses of the perfect crystal, for its lattice, in the DFT code (1 atoms): 8 s on 16 vCPUs (AMD EPYC).", "RPBE single point, with a search for lower electronic states, in the DFT code, 2 runs (108 to 109 atoms): 96 to 108 s each on 16 vCPUs (AMD EPYC).", "PBEsol single point, with a search for lower electronic states, in the DFT code, 5 runs (110 to 111 atoms): 21 to 32 s each on one H100.", "RPBE single point, with a search for lower electronic states, in the DFT code, 5 runs (110 to 111 atoms): 21 to 41 s each on one H100.", "r²SCAN relaxation, 6 runs (110 to 111 atoms): 13 to 21 s each on one H100.", "r²SCAN single point, with a search for lower electronic states, in the DFT code, 3 runs (110 to 111 atoms): 49 to 61 s each on one H100."]}